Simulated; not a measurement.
{"formula": "KYP2S6", "space_group": "P-1", "property": "Bader charges", "method": {"name": "r²SCAN, with Bader's analysis of the density", "program": "our DFT code", "known_error": "In our tests on over 100 crystals, our DFT code's and VASP's mean charges of an element differed by 0.01 e in the median, and by about 0.3 e at most, in perchlorates, where our DFT code's match a calculation with all the electrons."}, "notes": ["Sites are numbered by element in the order of the structure's list, and are given only where an element's atoms differ by 0.05 e or more.", "A Bader charge is not an oxidation state: in a salt it's usually smaller, and in an alloy it also counts how the atoms share the space.", "Our own script averages the atoms' charges, and gives any maximum of the density on a bond between two like atoms of a non-metal or metalloid to those atoms.", "The remaining notes are on the crystal's structure and ground state.", "The gap in r²SCAN is typically 20 to 30% too narrow, by our tests."], "values": {"mean_charges_e": {"K": 0.84, "Y": 2.06, "P": 1.37, "S": -0.94}, "charges_of_unlike_sites_e": {"S1": -0.93, "S2": -0.99, "S3": -0.93, "S4": -0.93, "S5": -0.94, "S6": -0.93}, "mean_basin_volumes_Å3": {"K": 20.7, "Y": 15.1, "P": 10.8, "S": 30.5}}, "structure": {"cell": {"a": 7.116, "b": 7.31, "c": 9.282, "alpha": 86.38, "beta": 88.01, "gamma": 89.61}, "sites": [["K", "2i", 0.0258, 0.097, 0.2457], ["Y", "2i", 0.4684, 0.6184, 0.2412], ["P", "2i", 0.1512, 0.5274, 0.5263], ["P", "2i", 0.4425, 0.8908, 0.9352], ["S", "2i", 0.16, 0.5043, 0.7441], ["S", "2i", 0.2139, 0.7769, 0.4343], ["S", "2i", 0.2131, 0.7916, 0.0491], ["S", "2i", 0.3217, 0.3373, 0.4376], ["S", "2i", 0.3585, 0.3124, 0.0513], ["S", "2i", 0.406, 0.0133, 0.7383]], "relaxed_in": "r²SCAN", "starting_structure": "a guess, made by putting other elements into another crystal's structure, and relaxing or resizing it with learned potentials"}, "ground_state": {"method": "r²SCAN", "program": "our DFT code", "energy_above_hull_meV_per_atom": 0, "magnetic_order": "none"}, "run_times": {"this_property": ["Our DFT code, r²SCAN single point with Bader charges (20 atoms, 80 k-points): 24 s on 16 vCPUs (Intel Xeon)."]}}